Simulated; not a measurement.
{"step": "CH3C(CH2)CH3* → CH3C(CH2)CH2* + H*", "face": "CsCl-type RuSi(110)", "method": "r²SCAN+rVV10 single points in two plane-wave PAW programs, our DFT code and VASP 6.6.1 (at 600 eV, mostly on its GW or hard potentials, with real-space projectors and from a rough start in RPBE), on a saddle and the minima on its two sides, as rev-vdW-DF2 made them from a learned potential's path. They share the slab of 64 atoms, the k-mesh and the smearing. Both values are without spin, so that they can be compared. rev-vdW-DF2 found no moment at the saddle, though r²SCAN may have a lower, magnetic state. The minima needn't be the lowest states of the reactants and products, and a star marks what is adsorbed. This tests the programs, and says nothing of the functional's own error.", "bonded": {"before": "C to 1 Ru (×2)", "top": "C to 1 Ru (×3); H to 1 Ru", "after": "C to 1 Ru (×3); H to 1 Ru and 1 Si"}, "top_above_the_minimum_before_it_eV": {"our DFT code": 0.877, "VASP": 0.874, "difference": "0.003 eV, 0.3% of their mean size"}, "top_above_the_minimum_after_it_eV": {"our DFT code": 0.23, "VASP": 0.228, "difference": "0.002 eV, 0.9% of their mean size"}, "run_times": ["r²SCAN+rVV10 single point on a slab in our DFT code, with a search for lower electronic states, 3 runs (76 atoms): 75 to 84 s each on 16 vCPUs (AMD EPYC)."]}